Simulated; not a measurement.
{"material": "Fm-3m GeTe(111) on P-6m2 InSe(0001)", "family": "junctions of semiconductors and insulators", "design": {"substrate": "InSe P-6m2", "film": "GeTe Fm-3m", "fit": 1}, "method": "One abrupt interface between two stoichiometric slabs in vacuum, at 0 K, with the film strained to the substrate. Indices are on the axes of each space group's standard setting. Each crystal was relaxed beforehand in r²SCAN+rVV10 in VASP. The learned potential PET-MAD ranked its faces and endings, and with D3 chose the arrangement, and but for magnetic metals and some other magnets set the film's thinning and inner displacements and each slab's far face, which DFT holds as they are. r²SCAN+rVV10 in our DFT code (PAW, 480 eV, dipole correction) relaxed up to 6 Å on each side of the interface, and the same atoms of each slab alone, for up to three pairs of endings. The values are those of the pair with the highest work of separation less the cost of its two cuts, which is the potential's less what the bare slabs gain in DFT. Band edges are those of the unstrained bulk crystals in HSE06, plus any spin–orbit shift from r²SCAN in VASP, lined up by the atoms' potentials in each slab's middle, and followed to the interface along any field there.", "check_against_measurements": {"summary": "The valence offsets were compared with published measurements on 103 pairs, whatever face was measured, and the conduction offsets on 40, many of them derived from measured gaps. They were 0.91 and 0.93 eV off (root mean square). Half of the valence offsets were within 0.38 eV, but 19 missed by over 1 eV, and the worst by 3.9 eV. Sorted afterwards, those with a face that is said to be made neutral by a partly filled plane, or with a warning of a field, did no better than predicting no change, and those with a gap of over 6 eV were about 1.2 eV off. The work and the dipole are unchecked. About a fifth of the library was added after this comparison: most of its magnets, ordered alloys and semimetals, every crystal of over 24 atoms, and those with Pr, Nd or a noble gas.", "properties": {"valence offset": {"bar": "missed, with a mean error in a change of 0.92 eV, against a bar of 0.35 and 1.76 for predicting no change", "least_change_taken_as_resolved": "0.95 eV"}, "conduction offset": {"bar": "missed, with a mean error in a change of 0.70 eV, against a bar of 0.35 and 1.42 for predicting no change", "least_change_taken_as_resolved": "0.95 eV"}}}, "known_limit": "Our DFT code often warns that a k-mesh, which is shifted off Γ, lacks the crystal's symmetry. For 107 bulk crystals with that warning, the HSE06 gaps were within 0.1 eV of VASP's. Its effect on the slabs is untested.", "warnings": ["Spin–orbit coupling may close or invert GeTe's gap, which these edges don't allow for, so they may be out by a few tenths of an eV.", "Nothing tests how far the two crystals would react in time, or whether this interface could be grown. Other faces, endings or oxygen contents can give very different values."], "caution": "Some of these results are doubtful; see the notes after them.", "substrate": {"formula": "InSe", "space_group": "P-6m2", "lattice_lengths_A": [4.026, 4.026, 16.891], "face": "(0001)", "cells_in_the_ending": 1, "outer_planes_before_relaxing": "Se, In at 1.3 Å", "on_the_relaxed_bare_face": "each element's outermost atom lies at a depth of 0.0 Å for Se and 1.3 Å for In", "hse06_gap_eV": 1.1, "r2scan_rvv10_gap_without_spin_orbit_coupling_eV": 0.79, "spin_orbit_coupling_included": true, "bare_ionisation_energy_eV": 5.66, "bare_electron_affinity_eV": 4.56}, "film": {"formula": "GeTe", "space_group": "Fm-3m", "lattice_lengths_A": [5.945, 5.945, 5.945], "face": "(111)", "cells_in_the_ending": 2, "outer_planes_before_relaxing": "Ge, Te₂ at 1.7 Å", "on_the_relaxed_bare_face": "each element's outermost atom lies at a depth of 0.0 Å for Ge and 1.4 Å for Te", "note": "The lattice lengths are the unstrained crystal's, and the bare levels the strained film's.", "hse06_gap_eV": 0.28, "r2scan_rvv10_gap_without_spin_orbit_coupling_eV": 0.12, "spin_orbit_coupling_included": true, "bare_ionisation_energy_eV": 4.36, "bare_electron_affinity_eV": 4.08}, "fit": "2 cells of GeTe(111) on 2 of InSe(0001), with [10-1] along [11-20], in 28.1 Å² and 60 atoms; the film is strained by −4.2% and −4.2% in the plane and +4.0% along its normal", "values": {"valence_offset_eV": 1.23, "conduction_offset_eV": 0.41, "work_of_separation_J_per_m2": 0.34, "shortest_distance_across_A": 3.32, "interface_dipole_eV": -0.07, "alignment": "a broken gap (type III), with the lower conduction edge in InSe and the higher valence edge in GeTe"}, "standard_errors": {"valence_offset_eV": 0.2, "conduction_offset_eV": 0.2, "interface_dipole_eV": 0.2}, "definitions": {"valence_offset_eV": "The film's valence edge less the substrate's.", "conduction_offset_eV": "The film's conduction edge less the substrate's.", "work_of_separation_J_per_m2": "The energy to part the interface into two relaxed slabs, with the film still strained.", "shortest_distance_across_A": "The shortest distance between an atom of the substrate and one of the film.", "interface_dipole_eV": "How far joining raises the film's levels against the substrate's, from where a common vacuum level puts them.", "standard_errors": "Rough allowances for tied endings, a field in a slab, charge in r²SCAN's bands or a semimetal's gap on the k-mesh. They aren't statistical, and leave out the method's own error."}, "search": ["the learned potential PET-MAD, with D3's dispersion, relaxed 32 placings, and has a work of separation of 0.40 J/m² for this one", "InSe ends, before relaxing and in one cell of its face, in Se, In at 1.3 Å", "GeTe(111) is made neutral by a partly filled outer plane, and ends, before relaxing and in 2 cells of its face, in Ge, Te₂ at 1.7 Å"], "other_endings": [], "bonding": "shortest distance across 3.32 Å (Ge–Se, the film's atom first); contacts within 1.17 times their covalent radii and 0.7 Å of both atoms' shortest: none", "structure": {"cell_A": [[4.026, 0.0, 0.0], [0.0, 6.973, 0.0], [0.0, 0.0, 71.68]], "symbols": "Se In In Se Se In In Se Se In In Se Se In In Se Se In In Se Se In In Se Se In In Se Se In In Se Ge Te Te Ge Ge Te Te Ge Ge Te Te Ge Ge Te Te Ge Ge Te Te Ge Ge Te Te Ge Ge Te Te Ge", "substrate_atoms": 32, "positions_from_the_learned_potential_A": [[0.0, 0.01, 7.14], [0.0, 2.33, 8.41], [0.0, 2.32, 11.2], [0.0, 0.0, 12.46], [2.01, 1.16, 15.59], [0.0, 0.0, 16.85], [0.0, 0.0, 19.64], [2.01, 1.16, 20.91], [0.0, 0.0, 24.03], [0.0, 2.32, 25.3], [0.0, 2.32, 28.09], [0.0, 0.0, 29.36], [2.01, 1.16, 32.48], [0.0, 0.0, 33.74], [4.03, 0.0, 36.55], [2.01, 1.16, 37.85], [2.02, 3.49, 7.14], [2.02, 5.82, 8.41], [2.01, 5.81, 11.2], [2.01, 3.49, 12.46], [0.0, 4.65, 15.59], [2.01, 3.49, 16.85], [2.01, 3.49, 19.64], [0.0, 4.65, 20.91], [2.01, 3.49, 24.03], [2.01, 5.81, 25.3], [2.01, 5.81, 28.09], [2.01, 3.49, 29.36], [0.0, 4.65, 32.48], [2.01, 3.49, 33.73], [2.01, 3.45, 36.52], [4.02, 4.62, 37.81], [2.01, 1.08, 64.54], [4.02, 6.8, 63.15], [2.01, 3.38, 63.05], [4.02, 2.25, 61.48], [2.01, 5.79, 61.0], [2.01, 1.05, 59.37], [4.02, 4.53, 59.49], [2.01, 3.4, 57.63], [4.02, 6.89, 57.63], [4.02, 2.24, 55.85], [2.01, 5.72, 55.85], [4.02, 4.56, 54.06], [2.01, 1.08, 54.06], [2.01, 3.4, 52.28], [4.02, 6.89, 52.28], [2.01, 5.72, 50.5], [4.02, 2.24, 50.5], [4.02, 4.56, 48.71], [2.01, 1.08, 48.71], [4.02, 6.89, 46.93], [2.01, 3.4, 46.93], [2.01, 5.74, 45.2], [4.02, 2.27, 45.13], [2.01, 1.03, 43.57], [4.02, 4.53, 43.09], [4.02, 0.02, 41.53], [2.01, 3.37, 41.52], [2.01, 5.73, 40.11]], "relaxed_positions_A": [[0.0, 0.01, 7.14], [0.0, 2.33, 8.41], [0.0, 2.32, 11.2], [0.0, 0.0, 12.46], [2.01, 1.16, 15.59], [0.0, 0.0, 16.85], [0.0, 0.0, 19.64], [2.01, 1.16, 20.91], [0.0, 0.0, 24.03], [0.0, 2.32, 25.3], [0.0, 2.32, 28.09], [0.0, 0.0, 29.36], [2.01, 1.16, 32.48], [-0.0, 0.0, 33.75], [4.02, -0.0, 36.55], [2.01, 1.15, 37.83], [2.02, 3.49, 7.14], [2.02, 5.82, 8.41], [2.01, 5.81, 11.2], [2.01, 3.49, 12.46], [0.0, 4.65, 15.59], [2.01, 3.49, 16.85], [2.01, 3.49, 19.64], [0.0, 4.65, 20.91], [2.01, 3.49, 24.03], [2.01, 5.81, 25.3], [2.01, 5.81, 28.09], [2.01, 3.49, 29.36], [0.0, 4.65, 32.48], [2.01, 3.49, 33.73], [2.01, 3.45, 36.52], [4.02, 4.62, 37.79], [2.01, 1.1, 64.5], [4.02, 6.82, 63.11], [2.01, 3.4, 63.01], [4.02, 2.27, 61.44], [2.01, 5.8, 60.96], [2.01, 1.07, 59.33], [4.02, 4.54, 59.45], [2.01, 3.42, 57.6], [4.02, 6.9, 57.6], [4.02, 2.25, 55.81], [2.01, 5.74, 55.81], [4.02, 4.58, 54.03], [2.01, 1.09, 54.03], [2.01, 3.42, 52.24], [4.02, 6.9, 52.24], [2.01, 5.74, 50.46], [4.02, 2.25, 50.46], [4.02, 4.58, 48.67], [2.01, 1.09, 48.67], [4.02, 6.9, 46.89], [2.01, 3.42, 46.89], [2.01, 5.74, 45.16], [4.02, 2.32, 45.09], [2.01, 1.08, 43.58], [4.02, 4.53, 43.06], [4.02, 0.06, 41.51], [2.01, 3.36, 41.48], [2.01, 5.75, 40.17]], "largest_force_eV_per_A": 0.026}, "notes_on_the_results": {"warnings": ["Alone, the slab of GeTe has states deep in its gap, as a face that isn't fully reconstructed does. Its bare levels, the dipole and the work may therefore be far from a real surface's, and so may the line-up where the crystals hardly bond.", "In r²SCAN's narrower gaps the two crystals' bands overlap, so charge that passes between them may make the offsets too small."]}, "run_times": ["structure search with the learned potential PET-MAD and D3 (60 atoms): 120 s on 16 vCPUs (AMD EPYC).", "r²SCAN+rVV10 potentials and edges of a bulk crystal in our DFT code, 2 runs (2 to 8 atoms): 3 to 7 s each on 16 vCPUs (AMD EPYC).", "HSE06 band edges of a bulk crystal in our DFT code, 2 runs (2 to 8 atoms): 5 to 10 s each on 16 vCPUs (AMD EPYC).", "r²SCAN+rVV10 relaxation of a slab in our DFT code, 3 runs (28 to 60 atoms): 34 to 126 s each on 16 vCPUs (Intel Xeon).", "r²SCAN+rVV10 single point of a slab in our DFT code, 3 runs (28 to 60 atoms): 24 to 141 s each on 16 vCPUs (AMD EPYC, Intel Xeon)."]}